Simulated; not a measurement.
{"series": "Adsorption of SiH3(NiPr2) on NHx-ended nitrides", "what_changes": "the nitride", "about": "These values are gathered from the members' own records, and the series may have further members that aren't given here. A pair of members is compared in the methods that have both. The methods disagree on it if two put it in opposite orders, each by more than any stated margin, and it's otherwise too close to tell if one is within that margin. Signs are counted likewise. A percentage is null where the mean size is within the margin. Agreement between methods doesn't show that they're right.", "quantities": [{"quantity": "adsorption energy, in eV", "methods_and_checks": ["Plane-wave PAW DFT, with one adsorbate in a periodic slab's cell. A learned potential proposed the poses, r²SCAN+rVV10 relaxed the best, and the other functionals took its lowest structure, which they relaxed again on metals and left as it was elsewhere, so another form may be lower in them. Each value is for the lowest structure found in which the adsorbate stays whole, counted from the clean slab and the free adsorbate, and is negative for binding. A member that reacted in every start, or in effect in its lowest structure, is missing. Reactions weren't searched for and no barrier was calculated, so a member with no remark on a lower product may be only metastable too. Members can also differ in their cell, as each one's coverage shows, and unlike surfaces in their slab's thickness and in how fully they're ended."], "members": [{"member": "AlN(0001), with NH₂ on three in four of the top Al atoms and NH₃ on the rest", "note": "1.0 per nm²; no bond to the surface; its class is unchecked against measurements", "r²SCAN+rVV10": -0.55, "rev-vdW-DF2": -0.47, "RPBE-D3": -0.54, "HSE06-D3": -0.56, "ωB97M-V": -0.62}, {"member": "β-Si₃N₄(0001) with 6.0 NH₂ and 6.0 NH per nm²", "note": "0.7 per nm²; no bond to the surface; its class is unchecked against measurements", "r²SCAN+rVV10": -0.54, "rev-vdW-DF2": -0.45, "RPBE-D3": -0.55, "HSE06-D3": -0.61, "ωB97M-V": -0.6}, {"member": "TiN(111), with a full layer of NH in the places of the next N", "note": "1.1 per nm²; no bond to the surface; its class is unchecked against measurements", "r²SCAN+rVV10": -0.65, "rev-vdW-DF2": -0.55, "vdW-DF2": -0.57}, {"member": "GaN(0001), with NH₂ on three in four of the top Ga atoms and NH₃ on the rest", "note": "1.0 per nm²; no bond to the surface; its class is unchecked against measurements", "r²SCAN+rVV10": -0.56, "rev-vdW-DF2": -0.47, "RPBE-D3": -0.53, "HSE06-D3": -0.56, "ωB97M-V": -0.61}, {"member": "θ-TaN(0001), with a full layer of NH in the places of the next N", "note": "1.1 per nm²; no bond to the surface; its class is unchecked against measurements", "r²SCAN+rVV10": -0.66, "rev-vdW-DF2": -0.55, "vdW-DF2": -0.58}], "agreement": {"margin": 0.05, "all methods": {"on_each_member's_sign": {"agree": 5, "disagree": 0}, "on_each_pair's_order": {"agree": 6, "disagree": 0, "too_close_to_tell": 4}}, "rev-vdW-DF2 against r²SCAN+rVV10": {"on_each_member's_sign": {"agree": 5, "disagree": 0}, "on_each_pair's_order": {"agree": 6, "disagree": 0, "too_close_to_tell": 4}, "mean_difference": 0.094, "mean_absolute_difference_as_percent_of_the_mean_size": 15.9, "mean_absolute_difference_in_changes_between_members_as_percent_of_their_mean_size": 20.6}, "RPBE-D3 against r²SCAN+rVV10": {"on_each_member's_sign": {"agree": 3, "disagree": 0}, "on_each_pair's_order": {"agree": 0, "disagree": 0, "too_close_to_tell": 3}, "mean_difference": 0.01, "mean_absolute_difference_as_percent_of_the_mean_size": 3.0, "mean_absolute_difference_in_changes_between_members_as_percent_of_their_mean_size": null}, "HSE06-D3 against r²SCAN+rVV10": {"on_each_member's_sign": {"agree": 3, "disagree": 0}, "on_each_pair's_order": {"agree": 0, "disagree": 0, "too_close_to_tell": 3}, "mean_difference": -0.0267, "mean_absolute_difference_as_percent_of_the_mean_size": 4.8, "mean_absolute_difference_in_changes_between_members_as_percent_of_their_mean_size": null}, "ωB97M-V against r²SCAN+rVV10": {"on_each_member's_sign": {"agree": 3, "disagree": 0}, "on_each_pair's_order": {"agree": 0, "disagree": 0, "too_close_to_tell": 3}, "mean_difference": -0.06, "mean_absolute_difference_as_percent_of_the_mean_size": 10.9, "mean_absolute_difference_in_changes_between_members_as_percent_of_their_mean_size": null}, "vdW-DF2 against r²SCAN+rVV10": {"on_each_member's_sign": {"agree": 2, "disagree": 0}, "on_each_pair's_order": {"agree": 0, "disagree": 0, "too_close_to_tell": 1}, "mean_difference": 0.08, "mean_absolute_difference_as_percent_of_the_mean_size": 12.2, "mean_absolute_difference_in_changes_between_members_as_percent_of_their_mean_size": null}}}]}